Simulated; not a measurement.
{"formula": "BaAu3Ga", "space_group": "I4mm", "property": "plasma frequency and Fermi velocity", "method": {"name": "r²SCAN", "program": "The DFT code and BoltzTraP2 26.3.1", "known_error": "In our tests on 28 metals, its plasma frequencies missed the measured ones by 13% in the median and were mostly too high, most of all in the magnets Fe and FeSn, at 1.7 and 2.6 times the measured."}, "notes": ["BoltzTraP2 interpolated the bands from 399 irreducible k-points. The sums over the Fermi surface are at 300 K, without spin–orbit coupling. The plasma frequency is Drude's, unscreened. All electrons are taken to have one mean free path λ, which isn't calculated. Correlations that make electrons heavier are left out."], "values": {"plasma_frequency_eV": 4.08, "rms_fermi_velocity_1e5_m_per_s": 6.07, "resistivity_times_mean_free_path_1e-16_ohm_m2": 20.0, "lowest_plasma_frequency_eV": 3.41, "highest_plasma_frequency_eV": 4.37, "resistivity_times_mean_free_path_along_best_axis_1e-16_ohm_m2": 18.0, "resistivity_times_mean_free_path_along_worst_axis_1e-16_ohm_m2": 25.7}, "structure": {"cell": {"a": 4.835, "c": 10.076}, "sites": [["Ba", "2a", 0, 0, 0], ["Au", "2a", 0, 0, 0.3968], ["Au", "4b", 0, 0.5, 0.2412], ["Ga", "2a", 0, 0, 0.6467]], "relaxed_in": "r²SCAN", "starting_structure": "a guess, made by putting other elements into another crystal's structure, and relaxing or resizing it with learned potentials"}, "ground_state": {"method": "r²SCAN", "program": "dft", "energy_above_hull_meV_per_atom": 18, "magnetic_order": "none"}, "notes_on_the_results": {"notes": ["The plasma frequency is 4.37 eV in the ab plane and 3.41 along c, with a root mean square of 4.08. On their own k-mesh, these sums have 0.41 states per eV and atom at the Fermi level.", "The resistivity times λ is 18.0 × 10⁻¹⁶ Ω m² in the ab plane and 25.7 along c, with a harmonic mean of 20.0.", "The remaining notes are on the crystal's structure and ground state.", "The crystal lies 18 meV per atom above another structure of this formula, one from our own calculations in space group P4/nmm."]}, "run_times": {"this_property": ["r²SCAN single point with band energies, 4 runs (5 atoms, 400 k-points): from 16 s (bands at 66 k-points) to 43 s (bands at 320 k-points) on 4 vCPUs (AMD EPYC), summing to 2.0 min.", "r²SCAN single point with band energies (5 atoms, 400 k-points, bands at 399 k-points): 14 s on 16 vCPUs (AMD EPYC).", "BoltzTraP2, band interpolation and Boltzmann transport, 3 runs (5 atoms, 4 bands): from 8 s (399 irreducible k-points) to 9 s (180 irreducible k-points) on 4 vCPUs (Intel Xeon), summing to 26 s.", "Together these used 14 vCPU-minutes."]}}